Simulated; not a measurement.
{"formula": "SrMnGe", "space_group": "P4/nmm", "property": "band gap", "method": {"name": "HSE06, without phonons or spin–orbit coupling", "program": "dft", "known_error": "We have no test on such magnets, and in our tests on 44 magnetic insulators of 3d metals HSE06 missed the measured gap by 0.7 eV on average."}, "notes": ["Whether the gap is direct is judged in the zone of the magnetic cell, which is twice as large as the crystal's primitive cell and folds its bands.", "HSE06 can hold up moments and open a false gap in a compound that is really a metal, as many with one d electron or a mixed valence are.", "The remaining notes are on the crystal's structure and ground state.", "A crystal with this formula and space group has been made, but this one began from another, predicted structure, and needn't have the same arrangement of atoms.", "r²SCAN+rVV10 can choose the wrong magnetic order, or give one to a crystal that really has none."], "caution": "The crystal's structure or ground state is in some doubt; see the notes after the results.", "values": {"band_gap_eV": 0.26, "gap_type": "indirect, but nearly direct", "least_direct_gap_eV": 0.28}, "structure": {"origin_choice": 2, "cell": {"a": 4.378, "c": 7.426}, "sites": [["Sr", "2c", 0.25, 0.25, 0.3306], ["Mn", "2a", 0.75, 0.25, 0], ["Ge", "2c", 0.25, 0.25, 0.7976]], "relaxed_in": "r²SCAN+rVV10", "starting_structure": "a guess, made by putting other elements into a structure that a learned potential had relaxed, and scaling its cell"}, "ground_state": {"method": "r²SCAN+rVV10", "program": "dft", "energy_above_hull_meV_per_atom": 0, "band_gap_eV": 0.07, "magnetic_order": "antiferromagnetic"}, "notes_on_the_results": {"notes": ["The remaining notes are on the crystal's structure and ground state.", "The crystal's relaxation moved far from the starting structure.", "The crystal's strongest bonds, judged by their lengths, formed layers before its relaxation, and now form a three-dimensional network.", "Calculated moments can open a gap as narrow as this crystal's in one that is really a metal, as r²SCAN's do in TaSe₂, though a real gap may also be wider."]}, "run_times": {"this_property": ["HSE06 single point with band energies, 6 runs (12 atoms, 36 k-points, spin-polarised): from 30 s (bands at 2 k-points) to 83 s (bands at 4 k-points) on 16 vCPUs (AMD EPYC), summing to 5.3 min.", "HSE06 single point (12 atoms, 36 k-points, spin-polarised): 1.8 min on 16 vCPUs (AMD EPYC).", "Together these used 1.9 vCPU-hours."]}}